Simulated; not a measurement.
{"material": "P-3m1 CaMg₂As₂(0001) on C222₁ Y₃TaO₇(110)", "family": "junctions of semiconductors and insulators", "design": {"substrate": "Y3TaO7", "film": "CaMg2As2", "fit": 1}, "method": "One abrupt interface between two stoichiometric slabs in vacuum, at 0 K, with the film strained to the substrate. Indices are on the axes of each space group's standard setting. Each crystal was relaxed beforehand in r²SCAN+rVV10 in VASP. The learned potential PET-MAD ranked its faces and endings, and with D3 chose the arrangement, and but for magnetic metals and some other magnets set the film's thinning and inner displacements and each slab's far face, which DFT holds as they are. r²SCAN+rVV10 in our DFT code (PAW, 480 eV, dipole correction) relaxed up to 6 Å on each side of the interface, and the same atoms of each slab alone, for up to three pairs of endings. The values are those of the pair with the highest work of separation less the cost of its two cuts, which is the potential's less what the bare slabs gain in DFT. Band edges are those of the unstrained bulk crystals in HSE06, plus any spin–orbit shift from r²SCAN in VASP, lined up by the atoms' potentials in each slab's middle, and followed to the interface along any field there.", "check_against_measurements": {"summary": "The valence offsets were compared with published measurements on 103 pairs, whatever face was measured, and the conduction offsets on 40, many of them derived from measured gaps. They were 0.91 and 0.93 eV off (root mean square). Half of the valence offsets were within 0.38 eV, but 19 missed by over 1 eV, and the worst by 3.9 eV. Sorted afterwards, those with a face that is said to be made neutral by a partly filled plane, or with a warning of a field, did no better than predicting no change, and those with a gap of over 6 eV were about 1.2 eV off. The work and the dipole are unchecked. About a fifth of the library was added after this comparison: most of its magnets, ordered alloys and semimetals, every crystal of over 24 atoms, and those with Pr, Nd or a noble gas.", "properties": {"valence offset": {"bar": "missed, with a mean error in a change of 0.92 eV, against a bar of 0.35 and 1.76 for predicting no change", "least_change_taken_as_resolved": "0.95 eV"}, "conduction offset": {"bar": "missed, with a mean error in a change of 0.70 eV, against a bar of 0.35 and 1.42 for predicting no change", "least_change_taken_as_resolved": "0.95 eV"}}}, "warnings": ["Nothing tests how far the two crystals would react in time, or whether this interface could be grown. Other faces, endings or oxygen contents can give very different values."], "caution": "Some of these results are doubtful; see the notes after them.", "substrate": {"formula": "Y3TaO7", "space_group": "C222_1", "lattice_lengths_A": [7.451, 10.467, 7.424], "face": "(110)", "cells_in_the_ending": 1, "outer_planes_before_relaxing": "O₃, Y₂ at 0.9 Å, Y₂ at 1.2 Å, O₃ at 1.9 Å (the cut goes through a plane of O₄, and leaves it partly filled, with O₃)", "on_the_relaxed_bare_face": "each element's outermost atom lies at a depth of 0.0 Å for O, 0.7 Å for Y and 4.0 Å for Ta", "hse06_gap_eV": 5.07, "r2scan_rvv10_gap_without_spin_orbit_coupling_eV": 4.06, "spin_orbit_coupling_included": true, "bare_ionisation_energy_eV": 7.1, "bare_electron_affinity_eV": 2.03}, "film": {"formula": "CaMg2As2", "space_group": "P-3m1", "lattice_lengths_A": [4.335, 4.335, 7.099], "face": "(0001)", "cells_in_the_ending": 1, "outer_planes_before_relaxing": "Mg, As at 0.8 Å, Ca at 2.6 Å", "on_the_relaxed_bare_face": "each element's outermost atom lies at a depth of 0.0 Å for Mg, 0.7 Å for As and 2.5 Å for Ca", "note": "The lattice lengths are the unstrained crystal's, and the bare levels the strained film's.", "hse06_gap_eV": 1.84, "r2scan_rvv10_gap_without_spin_orbit_coupling_eV": 1.64, "spin_orbit_coupling_included": true, "bare_ionisation_energy_eV": 3.79, "bare_electron_affinity_eV": 1.94}, "fit": "6 cells of CaMg₂As₂(0001) on 2 of Y₃TaO₇(110), with [1-100] along [001], in 95.4 Å² and 222 atoms; the film is strained by −1.1% and −1.2% in the plane and +0.7% along its normal", "values": {"valence_offset_eV": 3.6, "conduction_offset_eV": 0.38, "work_of_separation_J_per_m2": 1.17, "shortest_distance_across_A": 2.0, "interface_dipole_eV": 0.29, "alignment": "staggered (type II), with the lower conduction edge in Y₃TaO₇ and the higher valence edge in CaMg₂As₂"}, "standard_errors": {}, "definitions": {"valence_offset_eV": "The film's valence edge less the substrate's.", "conduction_offset_eV": "The film's conduction edge less the substrate's.", "work_of_separation_J_per_m2": "The energy to part the interface into two relaxed slabs, with the film still strained.", "shortest_distance_across_A": "The shortest distance between an atom of the substrate and one of the film.", "interface_dipole_eV": "How far joining raises the film's levels against the substrate's, from where a common vacuum level puts them."}, "search": ["the learned potential PET-MAD, with D3's dispersion, relaxed 32 placings of 2 pairs of endings, and has a work of separation of 1.27 J/m² for this one", "Y₃TaO₇ ends, before relaxing and in one cell of its face, in O₃, Y₂ at 0.9 Å, Y₂ at 1.2 Å, O₃ at 1.9 Å (the cut goes through a plane of O₄, and leaves it partly filled, with O₃)", "CaMg₂As₂ ends, before relaxing and in one cell of its face, in Mg, As at 0.8 Å, Ca at 2.6 Å"], "other_endings": ["in the same DFT with Y₃TaO₇ ending in O, O₃ at 1.5 Å, Y₂Ta₂ at 1.9 Å, O₃ at 2.3 Å (the cut goes through a plane of O₂, and leaves it partly filled, with O), which ranks 0.27 J/m² behind: valence offset +4.02 eV, conduction offset +0.80 eV, dipole −0.04 eV and work of separation 0.89 J/m², with a bare ionisation energy of 7.84 eV for Y₃TaO₇ and Mg–O nearest across (its joined cell's furthest atom, of O, moved 1.32 Å; less sure, for a rearranged joined cell)"], "bonding": "shortest distance across 2.00 Å (Mg–O, the film's atom first); contacts within 1.17 times their covalent radii and 0.7 Å of both atoms' shortest: Mg–O 6.3 per nm² at 2.00–2.12 Å, As–Y 4.2 per nm² at 3.07–3.44 Å", "structure": {"cell_A": [[0.0, 7.424, 0.0], [-12.848, 0.0, 0.0], [0.0, 0.0, 53.76]], "symbols": "O O O O Ta Y Y Ta O O O O O O O Y Y Y Y O O O O O O O Ta Y Y Ta O O O O O O O Y Y Y Y O O O O O O O Ta Y Y Ta O O O O O O O Y Y Y Y O O O O O O O Ta Y Y Ta O O O O O O O Y Y Y Y O O O O O O O Ta Y Y Ta O O O O O O O Y Y Y Y O O O O O O O Ta Y Y Ta O O O O O O O Y Y Y Y O O O Mg As Ca As Mg Mg As Ca As Mg Mg As Ca As Mg Mg As Ca As Mg Mg As Ca As Mg Mg As Ca As Mg Mg As Ca As Mg Mg As Ca As Mg Mg As Ca As Mg Mg As Ca As Mg Mg As Ca As Mg Mg As Ca As Mg Mg As Ca As Mg Mg As Ca As Mg Mg As Ca As Mg Mg As Ca As Mg Mg As Ca As Mg Mg As Ca As Mg", "substrate_atoms": 132, "positions_from_the_learned_potential_A": [[-2.69, 2.91, 7.39], [-0.21, 7.15, 8.55], [-2.59, 5.58, 8.66], [-0.15, 4.0, 8.56], [-2.07, 3.65, 8.86], [-5.45, 1.96, 9.0], [-5.04, 5.59, 9.0], [-2.02, 7.37, 9.18], [-3.85, 0.38, 8.83], [-1.39, 1.82, 9.53], [-4.04, 3.6, 9.61], [-2.01, 7.16, 11.03], [-1.88, 3.87, 11.06], [-5.35, 1.75, 11.13], [-5.31, 5.65, 11.18], [-1.06, 1.85, 11.85], [-4.02, 3.73, 11.85], [-4.31, 7.42, 12.3], [-0.93, 5.47, 12.26], [-3.12, 1.87, 12.87], [-3.02, 5.57, 12.93], [-0.11, 0.19, 13.13], [-0.23, 3.4, 13.23], [-4.43, 7.24, 14.63], [-0.52, 5.57, 14.71], [-4.48, 4.02, 14.78], [-6.36, 3.71, 15.12], [-3.38, 1.91, 15.12], [-2.93, 5.62, 15.12], [-6.37, 0.0, 15.13], [-1.83, 0.31, 15.46], [-5.79, 1.86, 15.53], [-1.87, 3.52, 15.62], [-6.07, 7.12, 17.01], [-6.2, 3.9, 17.11], [-3.29, 1.86, 17.31], [-3.2, 5.57, 17.37], [-5.39, 1.8, 17.95], [-1.99, 3.71, 18.0], [-2.22, 0.0, 18.32], [-5.24, 5.51, 18.37], [-1.0, 1.86, 18.94], [-0.92, 5.57, 19.0], [-4.43, 0.19, 19.2], [-4.56, 3.4, 19.3], [-2.34, 7.22, 20.73], [-4.82, 5.56, 20.79], [-2.35, 3.97, 20.78], [-4.23, 3.72, 21.19], [-1.27, 1.93, 21.19], [-0.84, 5.57, 21.18], [-4.27, 7.42, 21.16], [-6.16, 0.24, 21.61], [-3.71, 1.85, 21.59], [-6.14, 3.48, 21.68], [-4.02, 7.16, 23.1], [-4.0, 3.93, 23.23], [-1.27, 2.16, 23.39], [-1.18, 5.5, 23.39], [-3.39, 1.77, 23.98], [-6.27, 3.71, 24.07], [-0.07, 0.07, 24.08], [-3.08, 5.76, 24.5], [-5.42, 1.72, 24.9], [-5.25, 5.61, 25.12], [-2.11, 0.36, 25.06], [-9.12, 2.91, 7.39], [-6.64, 7.15, 8.55], [-9.01, 5.58, 8.66], [-6.57, 4.0, 8.56], [-8.49, 3.65, 8.86], [-11.88, 1.96, 9.0], [-11.46, 5.59, 9.0], [-8.44, 7.37, 9.18], [-10.27, 0.38, 8.83], [-7.81, 1.82, 9.53], [-10.46, 3.6, 9.61], [-8.43, 7.16, 11.03], [-8.3, 3.87, 11.06], [-11.77, 1.75, 11.13], [-11.73, 5.65, 11.18], [-7.48, 1.85, 11.85], [-10.44, 3.73, 11.85], [-10.74, 7.42, 12.3], [-7.36, 5.47, 12.26], [-9.54, 1.87, 12.87], [-9.45, 5.57, 12.93], [-6.53, 0.19, 13.13], [-6.66, 3.4, 13.23], [-10.86, 7.24, 14.63], [-6.94, 5.57, 14.71], [-10.91, 4.02, 14.78], [-12.79, 3.71, 15.12], [-9.8, 1.91, 15.12], [-9.35, 5.62, 15.12], [-12.79, 0.0, 15.13], [-8.25, 0.31, 15.46], [-12.22, 1.86, 15.53], [-8.3, 3.52, 15.62], [-12.5, 7.12, 17.01], [-12.62, 3.9, 17.11], [-9.71, 1.86, 17.31], [-9.63, 5.57, 17.37], [-11.81, 1.8, 17.95], [-8.41, 3.71, 18.0], [-8.64, 0.0, 18.32], [-11.66, 5.51, 18.37], [-7.43, 1.86, 18.94], [-7.34, 5.57, 19.0], [-10.85, 0.19, 19.2], [-10.98, 3.4, 19.3], [-8.77, 7.2, 20.72], [-11.25, 5.57, 20.79], [-8.77, 3.96, 20.77], [-10.65, 3.68, 21.16], [-7.69, 1.9, 21.17], [-7.26, 5.55, 21.17], [-10.67, 7.41, 21.18], [-12.59, 0.28, 21.7], [-10.11, 1.83, 21.57], [-12.57, 3.5, 21.65], [-10.39, 7.1, 23.08], [-10.46, 3.85, 23.19], [-7.61, 1.89, 23.34], [-7.56, 5.42, 23.35], [-9.54, 1.6, 24.16], [-12.61, 3.68, 24.01], [-6.49, 7.32, 24.13], [-9.67, 5.49, 24.43], [-11.64, 1.72, 24.9], [-11.9, 5.62, 25.05], [-8.5, 7.26, 25.19], [-2.14, 6.81, 46.37], [-12.85, 5.58, 45.72], [-12.84, 0.63, 43.88], [-2.14, 6.82, 42.11], [-12.85, 5.58, 41.28], [-2.14, 6.82, 39.38], [-12.85, 5.58, 38.55], [-12.85, 0.63, 36.76], [-2.14, 6.82, 34.97], [-12.85, 5.58, 34.14], [-2.14, 6.82, 32.24], [-12.85, 5.57, 31.43], [-0.04, 0.6, 29.59], [-2.19, 6.49, 27.82], [-12.61, 5.57, 26.92], [-6.42, 6.81, 46.37], [-4.28, 5.58, 45.72], [-4.28, 0.63, 43.88], [-6.42, 6.82, 42.11], [-4.28, 5.58, 41.28], [-6.42, 6.82, 39.38], [-4.28, 5.58, 38.55], [-4.28, 0.63, 36.76], [-6.42, 6.82, 34.97], [-4.28, 5.58, 34.14], [-6.42, 6.82, 32.24], [-4.28, 5.57, 31.44], [-4.15, 0.65, 29.58], [-6.41, 7.04, 28.22], [-4.74, 5.53, 27.04], [-4.28, 3.1, 46.37], [-2.14, 1.86, 45.72], [-2.14, 4.34, 43.88], [-4.28, 3.11, 42.11], [-2.14, 1.87, 41.28], [-4.28, 3.11, 39.38], [-2.14, 1.87, 38.55], [-2.14, 4.34, 36.76], [-4.28, 3.11, 34.97], [-2.14, 1.87, 34.14], [-4.28, 3.11, 32.24], [-2.13, 1.86, 31.44], [-2.15, 4.26, 29.59], [-4.09, 3.08, 27.68], [-2.02, 1.4, 26.88], [-10.71, 6.81, 46.37], [-8.56, 5.58, 45.72], [-8.56, 0.63, 43.88], [-10.7, 6.82, 42.11], [-8.56, 5.58, 41.28], [-10.7, 6.82, 39.38], [-8.56, 5.58, 38.55], [-8.56, 0.63, 36.76], [-10.7, 6.82, 34.97], [-8.56, 5.58, 34.14], [-10.7, 6.82, 32.24], [-8.56, 5.55, 31.41], [-8.61, 0.61, 29.79], [-10.68, 6.95, 28.04], [-8.42, 6.31, 26.98], [-8.57, 3.1, 46.37], [-6.42, 1.86, 45.72], [-6.42, 4.34, 43.88], [-8.56, 3.11, 42.11], [-6.42, 1.87, 41.28], [-8.56, 3.11, 39.38], [-6.42, 1.87, 38.55], [-6.42, 4.34, 36.76], [-8.56, 3.11, 34.97], [-6.42, 1.87, 34.14], [-8.56, 3.11, 32.24], [-6.42, 1.89, 31.41], [-6.35, 4.36, 29.63], [-8.52, 3.47, 26.45], [-6.14, 1.87, 26.8], [-0.0, 3.1, 46.37], [-10.71, 1.86, 45.72], [-10.7, 4.34, 43.88], [-12.85, 3.11, 42.11], [-10.7, 1.87, 41.28], [-12.85, 3.11, 39.38], [-10.7, 1.87, 38.55], [-10.7, 4.34, 36.76], [-12.85, 3.11, 34.97], [-10.7, 1.87, 34.14], [-12.85, 3.11, 32.24], [-10.71, 1.89, 31.41], [-10.78, 4.41, 29.56], [-0.13, 3.12, 27.79], [-11.04, 1.87, 26.85]], "relaxed_positions_A": [[-2.69, 2.91, 7.39], [-0.21, 7.15, 8.55], [-2.59, 5.58, 8.66], [-0.15, 4.0, 8.56], [-2.07, 3.65, 8.86], [-5.45, 1.96, 9.0], [-5.04, 5.59, 9.0], [-2.02, 7.37, 9.18], [-3.85, 0.38, 8.83], [-1.39, 1.82, 9.53], [-4.04, 3.6, 9.61], [-2.01, 7.16, 11.03], [-1.88, 3.87, 11.06], [-5.35, 1.75, 11.13], [-5.31, 5.65, 11.18], [-1.06, 1.85, 11.85], [-4.02, 3.73, 11.85], [-4.31, 7.42, 12.3], [-0.93, 5.47, 12.26], [-3.12, 1.87, 12.87], [-3.02, 5.57, 12.93], [-0.11, 0.19, 13.13], [-0.23, 3.4, 13.23], [-4.43, 7.24, 14.63], [-0.52, 5.57, 14.71], [-4.48, 4.02, 14.78], [-6.36, 3.71, 15.12], [-3.38, 1.91, 15.12], [-2.93, 5.62, 15.12], [-6.37, 0.0, 15.13], [-1.83, 0.31, 15.46], [-5.79, 1.86, 15.53], [-1.87, 3.52, 15.62], [-6.07, 7.12, 17.01], [-6.2, 3.9, 17.11], [-3.29, 1.86, 17.31], [-3.2, 5.57, 17.37], [-5.39, 1.8, 17.95], [-1.99, 3.71, 18.0], [-2.22, 0.0, 18.32], [-5.24, 5.51, 18.37], [-1.0, 1.86, 18.94], [-0.92, 5.57, 19.0], [-4.43, 0.19, 19.2], [-4.56, 3.4, 19.3], [-2.34, 7.23, 20.72], [-4.82, 5.57, 20.78], [-2.36, 3.97, 20.76], [-4.23, 3.72, 21.21], [-1.28, 1.93, 21.19], [-0.84, 5.57, 21.19], [-4.27, 7.42, 21.18], [-6.16, 0.24, 21.6], [-3.71, 1.85, 21.59], [-6.14, 3.48, 21.67], [-4.0, 7.15, 23.09], [-3.99, 3.94, 23.21], [-1.27, 2.15, 23.37], [-1.18, 5.5, 23.38], [-3.38, 1.77, 23.98], [-6.28, 3.7, 24.07], [-0.07, 0.08, 24.07], [-3.07, 5.77, 24.53], [-5.42, 1.71, 24.89], [-5.24, 5.61, 25.11], [-2.11, 0.37, 25.06], [-9.12, 2.91, 7.39], [-6.64, 7.15, 8.55], [-9.01, 5.58, 8.66], [-6.57, 4.0, 8.56], [-8.49, 3.65, 8.86], [-11.88, 1.96, 9.0], [-11.46, 5.59, 9.0], [-8.44, 7.37, 9.18], [-10.27, 0.38, 8.83], [-7.81, 1.82, 9.53], [-10.46, 3.6, 9.61], [-8.43, 7.16, 11.03], [-8.3, 3.87, 11.06], [-11.77, 1.75, 11.13], [-11.73, 5.65, 11.18], [-7.48, 1.85, 11.85], [-10.44, 3.73, 11.85], [-10.74, 7.42, 12.3], [-7.36, 5.47, 12.26], [-9.54, 1.87, 12.87], [-9.45, 5.57, 12.93], [-6.53, 0.19, 13.13], [-6.66, 3.4, 13.23], [-10.86, 7.24, 14.63], [-6.94, 5.57, 14.71], [-10.91, 4.02, 14.78], [-12.79, 3.71, 15.12], [-9.8, 1.91, 15.12], [-9.35, 5.62, 15.12], [-12.79, 0.0, 15.13], [-8.25, 0.31, 15.46], [-12.22, 1.86, 15.53], [-8.3, 3.52, 15.62], [-12.5, 7.12, 17.01], [-12.62, 3.9, 17.11], [-9.71, 1.86, 17.31], [-9.63, 5.57, 17.37], [-11.81, 1.8, 17.95], [-8.41, 3.71, 18.0], [-8.64, 0.0, 18.32], [-11.66, 5.51, 18.37], [-7.43, 1.86, 18.94], [-7.34, 5.57, 19.0], [-10.85, 0.19, 19.2], [-10.98, 3.4, 19.3], [-8.76, 7.21, 20.71], [-11.25, 5.57, 20.79], [-8.77, 3.96, 20.75], [-10.64, 3.69, 21.18], [-7.7, 1.9, 21.18], [-7.25, 5.55, 21.18], [-10.67, 7.42, 21.2], [-12.59, 0.28, 21.69], [-10.12, 1.84, 21.56], [-12.57, 3.5, 21.64], [-10.37, 7.09, 23.08], [-10.45, 3.87, 23.18], [-7.62, 1.88, 23.33], [-7.56, 5.41, 23.34], [-9.53, 1.59, 24.18], [-12.61, 3.67, 24.02], [-6.48, 7.3, 24.14], [-9.67, 5.49, 24.45], [-11.63, 1.73, 24.88], [-11.91, 5.61, 25.04], [-8.48, 7.25, 25.2], [-2.14, 6.82, 46.42], [-12.85, 5.59, 45.77], [-12.85, 0.64, 43.93], [-2.14, 6.83, 42.17], [-12.85, 5.59, 41.34], [-2.14, 6.83, 39.43], [-12.85, 5.59, 38.6], [-12.85, 0.64, 36.81], [-2.14, 6.83, 35.02], [-12.85, 5.59, 34.19], [-2.14, 6.83, 32.29], [-12.85, 5.59, 31.47], [-0.05, 0.61, 29.62], [-2.21, 6.48, 27.79], [-12.62, 5.58, 26.92], [-6.43, 6.82, 46.42], [-4.29, 5.59, 45.77], [-4.28, 0.64, 43.93], [-6.42, 6.83, 42.17], [-4.28, 5.59, 41.34], [-6.42, 6.83, 39.43], [-4.28, 5.59, 38.6], [-4.28, 0.64, 36.81], [-6.42, 6.83, 35.02], [-4.28, 5.59, 34.19], [-6.42, 6.83, 32.29], [-4.28, 5.59, 31.47], [-4.16, 0.66, 29.62], [-6.41, 7.04, 28.21], [-4.74, 5.53, 27.05], [-4.29, 3.11, 46.42], [-2.14, 1.88, 45.77], [-2.14, 4.35, 43.93], [-4.28, 3.12, 42.17], [-2.14, 1.88, 41.34], [-4.28, 3.12, 39.43], [-2.14, 1.88, 38.6], [-2.14, 4.35, 36.81], [-4.28, 3.12, 35.02], [-2.14, 1.88, 34.19], [-4.28, 3.12, 32.29], [-2.13, 1.87, 31.47], [-2.15, 4.28, 29.63], [-4.1, 3.08, 27.69], [-2.04, 1.42, 26.9], [-10.71, 6.82, 46.42], [-8.57, 5.59, 45.77], [-8.56, 0.64, 43.93], [-10.71, 6.83, 42.17], [-8.57, 5.59, 41.34], [-10.71, 6.83, 39.43], [-8.57, 5.59, 38.6], [-8.57, 0.64, 36.81], [-10.71, 6.83, 35.02], [-8.57, 5.59, 34.19], [-10.71, 6.83, 32.29], [-8.57, 5.56, 31.44], [-8.6, 0.6, 29.82], [-10.68, 6.95, 28.03], [-8.42, 6.3, 27.0], [-8.57, 3.11, 46.42], [-6.43, 1.88, 45.77], [-6.42, 4.35, 43.93], [-8.57, 3.12, 42.17], [-6.42, 1.88, 41.34], [-8.57, 3.12, 39.43], [-6.42, 1.88, 38.6], [-6.42, 4.35, 36.81], [-8.57, 3.12, 35.02], [-6.42, 1.88, 34.19], [-8.57, 3.12, 32.29], [-6.43, 1.91, 31.44], [-6.33, 4.4, 29.7], [-8.53, 3.45, 26.44], [-6.15, 1.86, 26.8], [-0.0, 3.11, 46.42], [-10.71, 1.88, 45.77], [-10.7, 4.35, 43.93], [-12.85, 3.12, 42.17], [-10.71, 1.88, 41.34], [-12.85, 3.12, 39.43], [-10.71, 1.88, 38.6], [-10.71, 4.35, 36.81], [-12.85, 3.12, 35.02], [-10.71, 1.88, 34.19], [-12.85, 3.12, 32.29], [-10.71, 1.91, 31.44], [-10.82, 4.42, 29.62], [-0.14, 3.12, 27.76], [-11.04, 1.86, 26.85]], "largest_force_eV_per_A": 0.008}, "notes_on_the_results": {"warnings": ["Y₃TaO₇'s bare levels, and so the dipole, are those of its partly filled plane, and may be far from a real surface's. So may the line-up, where the crystals hardly bond.", "The joined cell has rearranged, moving an atom of As in CaMg₂As₂ by 1.5 Å, and another search could end elsewhere."]}, "run_times": ["structure search with the learned potential PET-MAD and D3 (222 atoms): 565 s on 16 vCPUs (AMD EPYC).", "r²SCAN+rVV10 potentials and edges of a bulk crystal in our DFT code, 2 runs (5 to 22 atoms): 8 to 15 s each on 16 vCPUs (AMD EPYC).", "HSE06 band edges of a bulk crystal in our DFT code (22 atoms): 13 s on 60 vCPUs (AMD EPYC).", "HSE06 band edges of a bulk crystal in our DFT code (5 atoms): 8 s on 16 vCPUs (AMD EPYC).", "r²SCAN+rVV10 relaxation of a slab in our DFT code, 5 runs (90 to 222 atoms): 62 to 1,177 s each on 16 vCPUs (AMD EPYC, Intel Xeon).", "r²SCAN+rVV10 single point of a slab in our DFT code, 5 runs (90 to 222 atoms): 47 to 443 s each on 16 vCPUs (AMD EPYC, Intel Xeon)."]}